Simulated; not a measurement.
{"material": "P2₁2₁2₁ Ag₂SiO₃(001) on F-43m AlP(110)", "family": "junctions of semiconductors and insulators", "design": {"substrate": "AlP", "film": "Ag2SiO3", "fit": 1}, "method": "One abrupt interface between two stoichiometric slabs in vacuum, at 0 K, with the film strained to the substrate. Indices are on the axes of each space group's standard setting. Each crystal was relaxed beforehand in r²SCAN+rVV10 in VASP. The learned potential PET-MAD ranked its faces and endings, and with D3 chose the arrangement, and but for magnetic metals and some other magnets set the film's thinning and inner displacements and each slab's far face, which DFT holds as they are. r²SCAN+rVV10 in our DFT code (PAW, 480 eV, dipole correction) relaxed up to 6 Å on each side of the interface, and the same atoms of each slab alone, for up to three pairs of endings. The values are those of the pair with the highest work of separation less the cost of its two cuts, which is the potential's less what the bare slabs gain in DFT. Band edges are those of the unstrained bulk crystals in HSE06, plus any spin–orbit shift from r²SCAN in VASP, lined up by the atoms' potentials in each slab's middle, and followed to the interface along any field there.", "check_against_measurements": {"summary": "The valence offsets were compared with published measurements on 103 pairs, whatever face was measured, and the conduction offsets on 40, many of them derived from measured gaps. They were 0.91 and 0.93 eV off (root mean square). Half of the valence offsets were within 0.38 eV, but 19 missed by over 1 eV, and the worst by 3.9 eV. Sorted afterwards, those with a face that is said to be made neutral by a partly filled plane, or with a warning of a field, did no better than predicting no change, and those with a gap of over 6 eV were about 1.2 eV off. The work and the dipole are unchecked. About a fifth of the library was added after this comparison: most of its magnets, ordered alloys and semimetals, every crystal of over 24 atoms, and those with Pr, Nd or a noble gas.", "properties": {"valence offset": {"bar": "missed, with a mean error in a change of 0.92 eV, against a bar of 0.35 and 1.76 for predicting no change", "least_change_taken_as_resolved": "0.95 eV"}, "conduction offset": {"bar": "missed, with a mean error in a change of 0.70 eV, against a bar of 0.35 and 1.42 for predicting no change", "least_change_taken_as_resolved": "0.95 eV"}}}, "known_limit": "Our DFT code often warns that a k-mesh, which is shifted off Γ, lacks the crystal's symmetry. For 107 bulk crystals with that warning, the HSE06 gaps were within 0.1 eV of VASP's. Its effect on the slabs is untested.", "warnings": ["Nothing tests how far the two crystals would react in time, or whether this interface could be grown. Other faces, endings or oxygen contents can give very different values."], "caution": "Some of these results are doubtful; see the notes after them.", "substrate": {"formula": "AlP", "space_group": "F-43m", "lattice_lengths_A": [5.464, 5.464, 5.464], "face": "(110)", "cells_in_the_ending": 1, "outer_planes_before_relaxing": "AlP, AlP at 1.9 Å", "on_the_relaxed_bare_face": "each element's outermost atom lies at a depth of 0.0 Å for P and 0.6 Å for Al", "hse06_gap_eV": 2.27, "r2scan_rvv10_gap_without_spin_orbit_coupling_eV": 1.86, "spin_orbit_coupling_included": false, "bare_ionisation_energy_eV": 6.29, "bare_electron_affinity_eV": 4.03}, "film": {"formula": "Ag2SiO3", "space_group": "P2_12_12_1", "lattice_lengths_A": [4.551, 6.998, 9.953], "face": "(001)", "cells_in_the_ending": 1, "outer_planes_before_relaxing": "Ag, O at 0.7 Å, Ag at 1.6 Å, SiO₂ at 2.3 Å", "on_the_relaxed_bare_face": "each element's outermost atom lies at a depth of 0.0 Å for Ag, 0.1 Å for O and 1.5 Å for Si", "note": "The lattice lengths are the unstrained crystal's, and the bare levels the strained film's.", "hse06_gap_eV": 2.02, "r2scan_rvv10_gap_without_spin_orbit_coupling_eV": 0.99, "spin_orbit_coupling_included": true, "bare_ionisation_energy_eV": 6.75, "bare_electron_affinity_eV": 4.73}, "fit": "2 cells of Ag₂SiO₃(001) on 3 of AlP(110), with [010] along [1-1-2], in 63.3 Å² and 180 atoms; the film is strained by +4.0% and −4.4% in the plane and +0.2% along its normal", "values": {"valence_offset_eV": -0.12, "conduction_offset_eV": -0.36, "work_of_separation_J_per_m2": 2.06, "shortest_distance_across_A": 1.75, "interface_dipole_eV": 0.34, "alignment": "between types I and II, as the two valence edges are nearly level"}, "standard_errors": {}, "definitions": {"valence_offset_eV": "The film's valence edge less the substrate's.", "conduction_offset_eV": "The film's conduction edge less the substrate's.", "work_of_separation_J_per_m2": "The energy to part the interface into two relaxed slabs, with the film still strained.", "shortest_distance_across_A": "The shortest distance between an atom of the substrate and one of the film.", "interface_dipole_eV": "How far joining raises the film's levels against the substrate's, from where a common vacuum level puts them."}, "search": ["the learned potential PET-MAD, with D3's dispersion, relaxed 32 placings, and has a work of separation of 2.00 J/m² for this one", "AlP ends, before relaxing and in one cell of its face, in AlP, AlP at 1.9 Å", "Ag₂SiO₃ ends, before relaxing and in one cell of its face, in Ag, O at 0.7 Å, Ag at 1.6 Å, SiO₂ at 2.3 Å", "Ag₂SiO₃ is chiral, and the search may have laid it in either hand"], "other_endings": [], "bonding": "shortest distance across 1.75 Å (O–Al, the film's atom first); contacts within 1.17 times their covalent radii and 0.7 Å of both atoms' shortest: O–Al 3.2 per nm² at 1.75–1.76 Å, Ag–P 6.3 per nm² at 2.38–2.49 Å, Ag–Al 1.6 per nm² at 3.07 Å", "structure": {"cell_A": [[3.863, 5.464, 0.0], [-7.727, 5.464, 0.0], [0.0, 0.0, 57.6]], "symbols": "Al P Al P Al P Al P Al P Al P Al P Al P Al P Al P Al P Al P Al P Al P Al P Al P Al P Al P Al P Al P Al P Al P Al P Al P Al P Al P Al P Al P Al P Al P Ag O Ag Si O O O O Si Ag O Ag Ag O Ag Si O O O O Si Ag O Ag Ag O Ag Si O O O O Si Ag O Ag Ag O Ag Si O O O O Si Ag O Ag Ag O Ag Si O O O O Si Ag O Ag Ag O Ag Si O O O O Si Ag O Ag Ag O Ag Si O O O O Si Ag O Ag Ag O Ag Si O O O O Si Ag O Ag Ag O Ag Si O O O O Si Ag O Ag Ag O Ag Si O O O O Si Ag O Ag", "substrate_atoms": 60, "positions_from_the_learned_potential_A": [[-1.94, 7.79, 7.68], [-3.87, 6.69, 7.07], [-3.86, 5.47, 9.09], [-1.93, 9.56, 9.19], [-1.93, 8.18, 11.13], [-3.86, 6.81, 11.09], [-3.86, 5.46, 13.03], [-5.8, 4.1, 13.03], [-1.93, 8.2, 14.97], [-3.86, 6.83, 14.97], [-3.86, 5.46, 16.9], [-5.8, 4.1, 16.9], [-1.93, 8.2, 18.83], [-3.86, 6.83, 18.83], [-3.83, 5.47, 20.75], [-5.77, 4.12, 20.75], [-1.9, 8.2, 22.66], [-3.83, 6.9, 22.61], [-3.72, 5.69, 24.61], [-5.65, 4.3, 24.52], [-5.8, 7.79, 7.68], [-0.0, 1.22, 7.07], [-0.0, 0.0, 9.09], [1.93, 4.1, 9.19], [-5.79, 8.18, 11.13], [0.0, 1.34, 11.09], [0.0, 0.0, 13.03], [1.93, 4.1, 13.03], [1.93, 2.73, 14.97], [0.0, 1.37, 14.97], [0.0, 0.0, 16.9], [1.93, 4.1, 16.9], [1.93, 2.73, 18.83], [-0.0, 1.37, 18.83], [3.85, 5.46, 20.76], [1.92, 4.11, 20.73], [-5.78, 8.2, 22.65], [-0.04, 1.39, 22.7], [-3.9, 10.74, 24.45], [1.95, 3.94, 24.62], [-1.94, 2.33, 7.68], [-0.0, 6.69, 7.07], [-0.0, 5.47, 9.09], [-1.93, 4.1, 9.19], [-1.93, 2.72, 11.13], [0.0, 6.81, 11.09], [-0.0, 5.46, 13.03], [-1.93, 4.1, 13.03], [-1.93, 2.73, 14.97], [0.0, 6.83, 14.97], [-0.0, 5.46, 16.9], [-1.93, 4.1, 16.9], [-1.93, 2.73, 18.83], [0.0, 6.83, 18.83], [-0.02, 5.45, 20.77], [-1.94, 4.06, 20.76], [-2.02, 2.71, 22.71], [-0.04, 6.75, 22.76], [-0.02, 5.17, 24.59], [-2.05, 4.01, 24.62], [-0.82, 4.4, 50.53], [1.34, 3.67, 50.38], [0.27, 1.78, 49.73], [2.25, 4.24, 49.13], [-1.15, 5.56, 48.41], [-0.33, 7.86, 49.51], [-0.44, 3.09, 47.7], [1.35, 5.06, 48.02], [-0.15, 4.66, 47.48], [-2.36, 2.41, 48.31], [-0.42, 5.12, 45.96], [1.19, 1.77, 45.95], [-0.47, 7.25, 45.49], [-0.8, 1.16, 45.27], [0.73, 4.04, 44.39], [-1.36, 1.51, 43.79], [-1.63, 3.13, 43.66], [1.16, 6.17, 43.47], [1.72, 2.9, 42.86], [-0.18, 1.08, 42.71], [-2.42, 4.09, 42.57], [-0.25, 6.73, 41.96], [-1.93, 3.63, 41.08], [0.3, 4.09, 41.0], [-1.8, 1.48, 40.38], [2.38, 4.7, 40.29], [0.87, 1.84, 39.4], [2.95, 4.37, 38.8], [-0.64, 5.48, 38.67], [-3.43, 2.44, 38.48], [-0.12, 2.97, 37.87], [1.78, 4.8, 37.72], [0.16, 4.52, 37.58], [-2.01, 1.87, 36.98], [-0.33, 4.98, 36.1], [-6.43, 7.25, 36.01], [-0.46, 7.13, 35.39], [-0.78, 1.17, 35.3], [0.73, 4.04, 34.41], [-1.36, 1.51, 33.81], [-1.63, 3.13, 33.68], [1.16, 6.17, 33.49], [1.72, 2.9, 32.89], [-0.18, 1.08, 32.73], [-2.42, 4.09, 32.59], [-0.25, 6.73, 31.99], [-1.9, 3.59, 31.13], [0.3, 4.03, 30.97], [-1.83, 1.39, 30.32], [2.38, 4.45, 30.23], [0.83, 1.89, 29.19], [2.94, 4.38, 28.7], [-0.67, 5.55, 28.82], [0.41, 7.9, 28.57], [-0.1, 3.32, 27.6], [1.82, 5.19, 27.82], [0.23, 4.9, 27.6], [-2.39, 2.99, 26.73], [-0.12, 5.79, 26.25], [-1.07, 7.83, 25.72], [-4.68, 7.13, 50.53], [-2.53, 6.4, 50.38], [-3.6, 4.52, 49.73], [-1.61, 6.97, 49.13], [-5.02, 8.3, 48.41], [3.54, 5.13, 49.51], [-4.3, 5.82, 47.7], [-2.51, 7.79, 48.02], [-4.02, 7.39, 47.48], [-6.22, 5.14, 48.31], [-4.28, 7.86, 45.96], [-2.67, 4.5, 45.95], [-4.34, 9.98, 45.49], [-4.66, 3.89, 45.27], [-3.13, 6.77, 44.39], [-5.22, 4.24, 43.79], [-5.49, 5.86, 43.66], [-2.7, 8.9, 43.47], [-2.14, 5.64, 42.86], [-4.05, 3.81, 42.71], [-6.29, 6.82, 42.57], [-4.11, 9.46, 41.96], [-5.8, 6.36, 41.08], [-3.57, 6.82, 41.0], [-5.66, 4.21, 40.38], [-1.49, 7.43, 40.29], [-2.99, 4.57, 39.4], [-0.91, 7.1, 38.8], [-4.5, 8.21, 38.67], [-7.29, 5.17, 38.48], [-3.99, 5.7, 37.87], [-2.08, 7.54, 37.72], [-3.71, 7.25, 37.58], [-5.88, 4.61, 36.98], [-4.2, 7.71, 36.1], [-2.57, 4.52, 36.01], [-4.33, 9.86, 35.39], [-4.65, 3.91, 35.3], [-3.13, 6.77, 34.41], [-5.22, 4.24, 33.81], [-5.49, 5.86, 33.68], [-2.7, 8.9, 33.49], [-2.14, 5.64, 32.89], [-4.05, 3.81, 32.73], [-6.29, 6.82, 32.59], [-4.11, 9.46, 31.99], [-5.82, 6.45, 31.09], [-3.61, 6.87, 31.0], [-5.7, 4.3, 30.39], [-1.54, 7.51, 30.41], [-3.02, 4.57, 29.52], [-0.96, 7.17, 28.94], [-4.68, 8.33, 28.06], [-7.23, 5.12, 28.61], [-4.3, 5.73, 28.25], [-2.2, 7.5, 27.89], [-3.75, 7.05, 27.54], [-6.2, 4.87, 26.76], [-3.76, 6.85, 25.93], [0.88, 2.05, 25.93]], "relaxed_positions_A": [[-1.94, 7.79, 7.68], [-3.87, 6.69, 7.07], [-3.86, 5.47, 9.09], [-1.93, 9.56, 9.19], [-1.93, 8.18, 11.13], [-3.86, 6.81, 11.09], [-3.86, 5.46, 13.03], [-5.8, 4.1, 13.03], [-1.93, 8.2, 14.97], [-3.86, 6.83, 14.97], [-3.86, 5.46, 16.9], [-5.8, 4.1, 16.9], [-1.93, 8.2, 18.83], [-3.86, 6.83, 18.83], [-3.83, 5.47, 20.76], [-5.78, 4.13, 20.77], [-1.89, 8.22, 22.69], [-3.82, 6.91, 22.63], [-3.73, 5.73, 24.65], [-5.66, 4.33, 24.57], [-5.8, 7.79, 7.68], [-0.0, 1.22, 7.07], [-0.0, 0.0, 9.09], [1.93, 4.1, 9.19], [-5.79, 8.18, 11.13], [0.0, 1.34, 11.09], [0.0, 0.0, 13.03], [1.93, 4.1, 13.03], [1.93, 2.73, 14.97], [0.0, 1.37, 14.97], [0.0, 0.0, 16.9], [1.93, 4.1, 16.9], [1.93, 2.73, 18.83], [0.0, 1.37, 18.83], [3.85, 5.46, 20.76], [1.91, 4.11, 20.73], [-5.8, 8.18, 22.64], [-0.06, 1.4, 22.7], [-3.92, 10.66, 24.34], [1.92, 3.91, 24.62], [-1.94, 2.33, 7.68], [-0.0, 6.69, 7.07], [-0.0, 5.47, 9.09], [-1.93, 4.1, 9.19], [-1.93, 2.72, 11.13], [0.0, 6.81, 11.09], [0.0, 5.46, 13.03], [-1.93, 4.1, 13.03], [-1.93, 2.73, 14.97], [0.0, 6.83, 14.97], [0.0, 5.46, 16.9], [-1.93, 4.1, 16.9], [-1.93, 2.73, 18.83], [0.0, 6.83, 18.83], [-0.04, 5.46, 20.78], [-1.95, 4.06, 20.77], [-2.05, 2.72, 22.73], [-0.05, 6.74, 22.79], [-0.06, 5.16, 24.64], [-2.09, 4.02, 24.65], [-0.8, 4.41, 50.57], [1.36, 3.68, 50.42], [0.28, 1.79, 49.77], [2.27, 4.25, 49.17], [-1.14, 5.57, 48.45], [-0.31, 7.87, 49.55], [-0.42, 3.1, 47.74], [1.37, 5.07, 48.06], [-0.14, 4.67, 47.52], [-2.34, 2.42, 48.35], [-0.4, 5.13, 46.0], [1.21, 1.78, 45.99], [-0.45, 7.25, 45.53], [-0.78, 1.17, 45.31], [0.75, 4.05, 44.43], [-1.34, 1.52, 43.83], [-1.61, 3.14, 43.7], [1.18, 6.18, 43.51], [1.74, 2.91, 42.9], [-0.16, 1.09, 42.75], [-2.41, 4.1, 42.61], [-0.23, 6.74, 42.01], [-1.92, 3.64, 41.12], [0.32, 4.09, 41.04], [-1.78, 1.49, 40.42], [2.39, 4.71, 40.33], [0.89, 1.85, 39.44], [2.97, 4.38, 38.84], [-0.62, 5.49, 38.71], [-3.41, 2.45, 38.53], [-0.1, 2.98, 37.92], [1.8, 4.81, 37.76], [0.18, 4.53, 37.62], [-1.99, 1.88, 37.02], [-0.32, 4.98, 36.14], [-6.41, 7.26, 36.05], [-0.45, 7.14, 35.44], [-0.77, 1.18, 35.34], [0.75, 4.05, 34.45], [-1.34, 1.52, 33.85], [-1.61, 3.14, 33.72], [1.18, 6.18, 33.53], [1.74, 2.91, 32.93], [-0.16, 1.09, 32.77], [-2.41, 4.1, 32.63], [-0.23, 6.74, 32.03], [-1.87, 3.61, 31.17], [0.34, 4.04, 31.06], [-1.8, 1.4, 30.4], [2.41, 4.47, 30.27], [0.84, 1.91, 29.28], [2.98, 4.39, 28.75], [-0.62, 5.54, 28.89], [0.45, 7.89, 28.61], [-0.08, 3.3, 27.69], [1.86, 5.15, 27.84], [0.26, 4.88, 27.66], [-2.35, 3.0, 26.79], [-0.13, 5.74, 26.31], [-1.01, 7.85, 25.78], [-4.66, 7.14, 50.57], [-2.51, 6.41, 50.42], [-3.58, 4.52, 49.77], [-1.6, 6.98, 49.17], [-5.0, 8.31, 48.45], [3.56, 5.14, 49.55], [-4.29, 5.83, 47.74], [-2.49, 7.8, 48.06], [-4.0, 7.4, 47.52], [-6.21, 5.15, 48.35], [-4.27, 7.87, 46.0], [-2.66, 4.51, 45.99], [-4.32, 9.99, 45.53], [-4.64, 3.9, 45.31], [-3.11, 6.78, 44.43], [-5.2, 4.25, 43.83], [-5.47, 5.87, 43.7], [-2.68, 8.91, 43.51], [-2.12, 5.65, 42.9], [-4.03, 3.82, 42.75], [-6.27, 6.83, 42.61], [-4.1, 9.47, 42.01], [-5.78, 6.37, 41.12], [-3.55, 6.83, 41.04], [-5.64, 4.22, 40.42], [-1.47, 7.44, 40.33], [-2.98, 4.58, 39.44], [-0.89, 7.11, 38.84], [-4.48, 8.22, 38.71], [-7.28, 5.18, 38.53], [-3.97, 5.71, 37.92], [-2.07, 7.54, 37.76], [-3.69, 7.26, 37.62], [-5.86, 4.62, 37.02], [-4.18, 7.72, 36.14], [-2.55, 4.53, 36.05], [-4.31, 9.87, 35.44], [-4.63, 3.91, 35.34], [-3.11, 6.78, 34.45], [-5.2, 4.25, 33.85], [-5.47, 5.87, 33.72], [-2.68, 8.91, 33.53], [-2.12, 5.65, 32.93], [-4.03, 3.82, 32.77], [-6.27, 6.83, 32.63], [-4.1, 9.47, 32.03], [-5.79, 6.46, 31.13], [-3.57, 6.86, 31.08], [-5.67, 4.31, 30.43], [-1.5, 7.52, 30.46], [-2.98, 4.58, 29.56], [-0.91, 7.16, 28.99], [-4.62, 8.32, 28.12], [-7.19, 5.13, 28.66], [-4.26, 5.72, 28.28], [-2.15, 7.48, 27.93], [-3.71, 7.05, 27.59], [-6.08, 4.83, 26.87], [-3.75, 6.87, 25.97], [1.12, 2.09, 26.12]], "largest_force_eV_per_A": 0.063}, "notes_on_the_results": {"warnings": ["Alone, the slab of Ag₂SiO₃ has states deep in its gap, as a face that isn't fully reconstructed does. Its bare levels, the dipole and the work may therefore be far from a real surface's, and so may the line-up where the crystals hardly bond.", "The joined cell has rearranged, moving an atom of Ag in Ag₂SiO₃ by 3.3 Å, and another search could end elsewhere.", "Alone, the slab of Ag₂SiO₃ has rearranged, moving an atom of Ag by 3.1 Å. Its bare levels are that slab's, and the work is measured against it."]}, "run_times": ["structure search with the learned potential PET-MAD and D3 (180 atoms): 533 s on 16 vCPUs (AMD EPYC).", "r²SCAN+rVV10 potentials and edges of a bulk crystal in our DFT code, 2 runs (2 to 24 atoms): 12 to 16 s each on 16 vCPUs (AMD EPYC).", "HSE06 band edges of a bulk crystal in our DFT code (2 atoms): 4 s on 16 vCPUs (AMD EPYC).", "HSE06 band edges of a bulk crystal in our DFT code (24 atoms): 9 s on 60 vCPUs (AMD EPYC).", "r²SCAN+rVV10 relaxation of a slab in our DFT code, 3 runs (60 to 180 atoms): 39 to 991 s each on 16 vCPUs (Intel Xeon).", "r²SCAN+rVV10 single point of a slab in our DFT code, 3 runs (60 to 180 atoms): 21 to 256 s each on 16 vCPUs (Intel Xeon)."]}